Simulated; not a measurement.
{"what": "One Ar atom of 25 eV hits α-quartz SiO₂(0001) with 9.7 geminal silanols per nm², along the normal, as an ion from a plasma would", "aimed_at": "a point 0.1 Å from the highest Si atom", "series": "Other records change one of the energy, the projectile, the angle, the aim and the surface.", "method": "Born–Oppenheimer dynamics on r²SCAN forces from plane-wave PAW DFT in VASP, at a cutoff of 400 eV, with the PAW files Si_GW, O_GW_new, H_GW and Ar_GW, the Γ point, Gaussian smearing of 0.08 eV and no dipole correction. Our script moved the atoms by velocity Verlet, with a varying time step. The slab was relaxed in r²SCAN, to forces of 0.04 eV/Å, and starts at rest, with no thermal or zero-point motion. The Ar arrives as a neutral atom with 25 eV far from the surface, and stands for an ion that has been neutralised on its way in. The atoms at the slab's back are on weak springs, with friction and a mass of at least 16 daltons, so that they take up the shock as a deep solid would. Atoms over 4.8 Å to the side of the first contact have a weaker friction, which takes up what would have spread sideways, unless the projectile has touched them or they're off their sites. Spin-polarised states are tried as atoms come loose. They're also tried every 70 steps while a bond is broken. If a trial's state is lower, and the atom or group that gains the moment is loose, that gets the difference back as motion, having been pulled back by too high a state. Otherwise the difference is lost. Whatever comes clear of the slab is taken out of the cell, and its energy is corrected for the rest of its way by calculating it and the slab apart. The run ends 60 fs after the last atom had 1 eV or was on its way out, or at a limit of time or steps. It goes on for up to 510 fs after the hardest collision while a halogen, or a projectile heavier than He, is driven in and most of the energy is potential, since it may then rebound. If a bond has changed, an atom other than H is over 2 Å from its place, or the slab has gained or lost an atom, it's then relaxed with its back held, which is a sudden quench.", "surface": "The slab was cut from the bulk crystal, with five planes of Si. Its lowest layers are held at the bulk's places, and their cut bonds are capped with OH. Its top was annealed with the learned potential PET-MAD-S 1.6, and r²SCAN+rVV10 then chose among several forms. The cell is Si₃₅O₈₄H₂₈, over 144 Å², and 9.3 Å thick. Here only 49 atoms count as its back, and the rest are free.", "known_errors": "This is one trajectory, and no yield or mean. The first collision changes smoothly with the aim and the energy, but what leaves and what damage stays can change wholly with a shift of a few tenths of an Å, as a real surface's vibrations would bring. The surface is undamaged, where one under a plasma is soon disordered. The electrons stay in their ground state, so an ion's neutralisation energy and any heating of the electrons are left out. Along the part of its path that lies no more than 1 Å outside the slab, Lindhard and Scharff's formula puts the projectile's loss to them at 0.3 eV (1% of its energy), which is only a rough guide for so slow an atom, and ignores the slab's gap, which should lessen it. The usual cells' sizes and frictions were tested with the learned potential NEP89 and a ZBL repulsion, on 780 impacts of Ar at 25 to 75 eV on 13 surfaces, against cells of about 800 to 1,500 atoms, which for the amorphous ones were wider but no deeper. The projectile's fate was the same in 97%, and the energy that it kept differed by a mean 0.4% of the impact's. Where either cell lost an atom off its top, both lost as many in about 70%. The counts of broken bonds differed by 28% of their mean. This sort of impact hasn't been checked against measurements.", "doubts": ["Some of these results are doubtful; see the notes after them."], "depths": "Depths count down from the host's top, which is the highest atom of its own elements in the slab at rest, outside any loose molecule, and are negative above that. Bonds are judged by distance.", "first_atoms_near_the_line_of_flight_in_r²SCAN": [{"atom": "O", "depth_Å": 0.0, "off_the_line_by_Å": 1.36, "bonded_to": "1 Si and 1 H", "its_shortest_bond_Å": 0.98, "Bader_charge_e": -1.52}, {"atom": "O", "depth_Å": 0.24, "off_the_line_by_Å": 1.42, "bonded_to": "1 Si and 1 H", "its_shortest_bond_Å": 0.99, "Bader_charge_e": -1.54}, {"atom": "Si", "depth_Å": 0.99, "off_the_line_by_Å": 0.1, "bonded_to": "4 O", "its_shortest_bond_Å": 1.62, "Bader_charge_e": 3.22}, {"atom": "O", "depth_Å": 1.48, "off_the_line_by_Å": 1.45, "bonded_to": "2 Si", "its_shortest_bond_Å": 1.62, "Bader_charge_e": -1.62}], "outcome_in_r²SCAN": "The Ar is reflected, and keeps 1.31 eV (5.2% of its energy). Nothing else leaves within 309 fs. No bond is left broken or new.", "the_trajectory_in_r²SCAN": {"fs": 309, "steps": 225, "the_projectile's_greatest_depth_Å": -0.35, "its_closest_approaches_Å": {"H": 2.35, "O": 1.88, "Si": 1.62}, "what_came_clear": [{"what": "Ar", "through": "the top", "clear_after_fs": 180, "kinetic_energy_far_away_eV": 1.31, "degrees_from_the_normal": 33, "turned_by_degrees": 147, "cost_of_the_rest_of_its_way_when_taken_out_eV": 0.03}], "greatest_kinetic_energy_of_one_of_the_slab's_atoms_eV": {"Si": {"in_the_trajectory": 3.53, "from_a_head-on_collision_of_two_free_atoms": 24.24}, "O": {"in_the_trajectory": 4.49, "from_a_head-on_collision_of_two_free_atoms": 20.42}, "H": {"in_the_trajectory": 0.5, "from_a_head-on_collision_of_two_free_atoms": 2.4}}, "where_the_energy_is_at_the_end_eV": {"the_motion_of_all_that_left": 1.31, "the_motion_of_all_that_stayed": 7.11, "potential_energy": 7.57, "taken_up_by_friction": 9.75, "lost_by_the_total's_error": -0.74}, "some_steps": {"columns": ["fs", "the projectile's depth, Å", "its kinetic energy, eV", "its nearest atom, Å", "the slab's kinetic energy, eV", "the potential energy, eV"], "rows": [[1.2, -3.02, 25.01, "O 3.31", 0.0, -0.01], [7.1, -2.37, 24.78, "O 2.73", 0.0, 0.2], [13.0, -1.73, 23.11, "O 2.22", 0.05, 1.8], [20.4, -1.01, 14.99, "O 1.88", 2.0, 7.97], [27.6, -0.53, 4.91, "Si 1.64", 9.15, 10.89], [32.1, -0.39, 1.44, "Si 1.68", 12.72, 10.77], [60.6, -0.63, 1.21, "H 2.36", 10.79, 12.93], [84.6, -1.12, 1.33, "H 2.60", 9.33, 14.11], [108.6, -1.63, 1.34, "H 2.60", 9.79, 12.98], [132.6, -2.14, 1.34, "H 2.86", 9.37, 12.36], [156.2, -2.65, 1.34, "H 3.33", 11.16, 9.61], [197.2, null, null, null, 9.13, 10.17], [279.0, null, null, null, 7.65, 8.28]]}}, "the_hardest_collision": {"about": "The step with the greatest force on the projectile, before anything had left. Its potential energy counts from the slab at rest and the projectile far away, and is a single point in each method on r²SCAN's structures.", "fs": 27.6, "depth_Å": -0.53, "nearest_atom": "Si", "distance_Å": 1.64, "r²SCAN_force_eV_per_Å": 28.0, "the_projectile's_kinetic_energy_eV": 4.91, "potential_energy_eV": {"r²SCAN": 10.89, "r²SCAN+rVV10": 10.72, "PBEsol": 10.31, "RPBE": 11.54}, "the_methods'_spread": "1.23 eV, which is 5% of the impact's energy", "potential_energy_in_tests_eV": {"r²SCAN with a cutoff of 600 eV": 10.85}}, "starting_structure": {"about": "36 atoms at and beneath the first contact, relaxed in r²SCAN. All places are in Cartesian Å, with x and y from the aim, and z from the host's top. The line of flight crosses x = y = 0 at z = -0.99.", "cell": [[6.439, 11.153, 0.0], [-12.878, 0.0, 0.0], [0.0, 0.0, 23.3]], "r²SCAN_gap_on_these_k-points_eV": 6.46, "atoms": ["H -2.00 0.66 0.00", "O -1.03 0.88 0.00", "H 2.60 -0.93 0.00", "O 3.56 -0.72 0.00", "O -0.12 -3.91 -0.01", "H 1.67 3.84 -0.01", "H -1.08 -4.12 -0.01", "H 0.24 -2.15 -0.08", "H -0.68 2.63 -0.07", "H 3.91 1.04 -0.08", "H -4.36 -0.56 -0.08", "O 0.65 -1.27 -0.24", "O -0.27 3.52 -0.24", "O -3.95 0.32 -0.24", "O 4.33 1.92 -0.24", "Si -0.09 -0.03 -0.99", "Si 3.58 3.15 -0.99", "O 1.16 0.88 -1.48", "O -2.53 -2.31 -1.47", "O -3.45 2.47 -1.47", "O 2.08 -3.90 -1.48", "O -0.98 -0.42 -2.29", "O 2.70 2.77 -2.30", "O 3.62 -2.01 -2.29", "Si 1.63 1.67 -2.81", "Si -2.05 -1.51 -2.80", "Si 2.55 -3.10 -2.80", "O 0.35 2.36 -3.51", "O 1.27 -2.41 -3.50", "O -3.33 -0.83 -3.50", "O -1.34 -2.47 -3.90", "O 2.34 0.72 -3.90", "O -2.26 2.31 -3.90", "Si -0.81 2.11 -4.61", "Si 0.11 -2.66 -4.60", "O -0.78 0.61 -5.20"]}, "notes_on_the_results": {"doubts": ["The total energy rose by up to 0.74 eV (3% of the impact's energy)."]}, "run_times": ["r²SCAN relaxation in VASP (147 atoms): 2,032 s on 32 vCPUs (AMD EPYC).", "single points of a free atom or molecule in VASP, in several spin states (r²SCAN), 2 runs (1 atoms): 32 to 34 s each on 16 vCPUs (AMD EPYC, Intel Xeon).", "a leg of a r²SCAN trajectory in VASP, 2 runs (148 atoms): 3,827 to 7,277 s each on 32 vCPUs (AMD EPYC, Intel Xeon).", "single points in VASP (r²SCAN, r²SCAN+rVV10, PBEsol, RPBE), 2 runs (147 to 148 atoms): 234 to 1,011 s each on 32 vCPUs (AMD EPYC).", "single points of a free atom or molecule in VASP, in several spin states (r²SCAN, r²SCAN+rVV10, PBEsol, RPBE) (1 atoms): 54 s on 16 vCPUs (AMD EPYC).", "r²SCAN single point in VASP, with Bader's charges by critic2 (147 atoms): 183 s on 32 vCPUs (Intel Xeon).", "single point in VASP (r²SCAN), 2 runs (147 to 148 atoms): 225 to 230 s each on 32 vCPUs (AMD EPYC)."]}